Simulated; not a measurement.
{"step": "MoF2* → MoF* + F*", "face": "β-Mo₂N(001)", "method": "r²SCAN+rVV10 single points in two plane-wave PAW programs, our DFT code and VASP 6.6.1 (at 600 eV, mostly on its GW or hard potentials, with real-space projectors and from a rough start in RPBE), on a saddle and the minima on its two sides, as rev-vdW-DF2 made them from a learned potential's path. They share the slab of 108 atoms, the k-mesh and the smearing. Both values are without spin, so that they can be compared. rev-vdW-DF2 found no moment at the saddle, though r²SCAN may have a lower, magnetic state. The minima needn't be the lowest states of the reactants and products, and a star marks what is adsorbed. This tests the programs, and says nothing of the functional's own error.", "bonded": {"before": "Mo to 4 Mo; F to 1 Mo", "top": "Mo to 5 Mo; F to 1 Mo", "after": "Mo to 5 Mo; F to 1 Mo"}, "top_above_the_minimum_before_it_eV": {"our DFT code": 0.376, "VASP": 0.38, "difference": "0.004 eV, 1.1% of their mean size"}, "top_above_the_minimum_after_it_eV": {"our DFT code": -0.006, "VASP": -0.007, "difference": "0.001 eV, of values near zero"}, "run_times": ["r²SCAN+rVV10 single point on a slab in our DFT code, with a search for lower electronic states, 3 runs (111 atoms): 202 to 793 s each on 16 vCPUs (AMD EPYC, Intel Xeon)."]}